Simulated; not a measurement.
{"series": "Thermal ALD on θ-CuAl₂(101) with AlH(CH3)2", "what_changes": "the metal's precursor", "about": "These values are gathered from the members' own records, and the series may have further members that aren't given here. A pair of members is compared in the methods that have both. The methods disagree on it if two put it in opposite orders, each by more than any stated margin, and it's otherwise too close to tell if one is within that margin. Signs are counted likewise. A percentage is null where the mean size is within the margin. Agreement between methods doesn't show that they're right.", "quantities": [{"quantity": "the lowest temperature at which the film grows, limited or not, in K", "methods_and_checks": ["Our own mean-field simulations of thermal ALD on one face of the film, every 25 °C from 50 to 650 °C, with rate constants from plane-wave DFT: rev-vdW-DF2's structures and vibrations, and each functional's single points. Doses are 10 Pa of the precursor for 2 s and 100 Pa of each co-reactant for 10 s. optB88-vdW is close kin to rev-vdW-DF2, and RPBE has no dispersion, which can give a molecule a false barrier to landing. The model has only the film's own surface and buries free carbon only where a quantity says so, so it can miss the decomposition that ends a real window. It assumes that by-products never return, so that an uphill cycle can run, that a dose of Si or B limits itself, and that just one layer of a compound film can react in a cycle, and mixes freely. It also assumes that H and a co-reactant's own species don't crowd the precursor's, though in DFT's layers they do. Many windows rest on that, so a note gives rev-vdW-DF2's value with shared crowding where it differs. Each cycle has its own list of steps, whose choice can change a carbon-bearing precursor's growth hundreds of times, and decide whether there is any. A full layer can jam, since a step's products need their whole size in it, which can give a false lack of growth. Growth can be very sensitive to those sizes: making one residue 7% smaller cut one cycle's a hundredfold, and giving fragments that differ only in H their own sizes, in place of one, moved some onsets by over 200 K, in several functionals alike. Growth counts as the film's where it's near its composition, the precursor doesn't go on depositing with its residues, and no one foreign solid stays favoured, with over one atom a nm² of its foreign elements on the face, through all the doses (in unlimited growth, the precursor's) of the last cycle, or of most of the last ones where they swing. One usually is after some dose, so a real film may be impure. Growth doesn't count as self-limited where a longer dose of the precursor, or of a co-reactant with Al or Zn, was found to raise the deposit steeply, to several layers. All four functionals put every checked deposition from a halide, a carbonyl or RuO4 too far uphill, by about half of its enthalpy's mean size, so a lack of growth, or etching, may be false even where they agree. This model missed our pass mark against published processes (70% of each outcome right, and temperatures within 50 K, better than guessing their median and 75% in order). So did an earlier version, whose cases guided its changes. It ran at its own doses, on flat faces, and is fitted to no case, but wasn't built blind to any. Growth counted, self-limited or not, at any temperature that the paper tried, unless one foreign solid stayed favoured. The figures are rev-vdW-DF2's. Its new cases are too few for a pass. Of 6 processes that grew the metal, it grew it in 3, but all of those are just old cases with one more dose. In 6 that grew an oxide or a nitride, it grew no metal, but nothing else either. For 7 precursors, its temperatures of decomposition were a mean 219 K from the published ones (42% of the absolute temperature; +162 K with its sign), or 120 K (23%; +40 K) if their carbon can become graphite, against 85 K for guessing their median. Many of the published ones are only upper bounds, and one is disputed. On the old cases, which are no test of the changes, it grew the metal in 19 of the 24 that did (RPBE in 4, and rev-vdW-DF2 in 2 if every adsorbate crowds every other), and wrongly in 3 of the 11 that didn't. It was off by 78 K (16%; +58 K) in 18 lowest reported temperatures of growth, against 47 K for guessing, and by 267 K (50%; +255 K) in 8 of decomposition, or 126 K (24%; +37 K) with graphite, against 86 K. Temperatures outside 50 to 650 °C count as those ends, and without graphite 9 of the 15 precursors didn't decompose below 650 °C. Most of the processes that grew the metal burn the ligands of Ru, Rh or Ir, and none confirms the model's growth from a chloride, or of a silicide or an aluminide. The model also missed our pass mark on published processes for Co, Cu, Ni, Pt, W and four nitrides, with no silicide or aluminide among them. They were listed beforehand, but the model was then changed after runs on closely related cycles, and a few weren't calculated. In rev-vdW-DF2 it grew the metal in 13 of 15 that did (7 if every adsorbate crowds every other, and 4 in RPBE), though two of those were only a Cu precursor's own decomposition. The count stayed at 13 until more of nitrogen's steps were added, which made it 14, but that came after these results had been seen, so the gain is no test. It grew the metal in just 2 of 12 more that had been set aside as poorer tests. It grew a conducting nitride in 2 of 10 that did, and only from 450 °C. Of 28 that gave an oxide, another nitride or nothing, it wrongly grew the conductor in 11 (4 with that crowding), and nothing in 14. With O₂ or O₃ as the only co-reactant, all 12 processes of Co, Cu, Ni and W really gave oxides, but it gave the metal in 7. It was off by a mean 122 K (23% of the absolute temperature; +89 K with its sign) in 11 lowest reported temperatures of growth, most of all on the nitrides, against 79 K for guessing their median. In 11 temperatures of decomposition, many only bounds and none on Cu or Ni, it was off by 264 K (51%; +264 K), or 135 K (26%; +84 K) with graphite, against 66 K. Those figures count as 650 °C the 2 that didn't grow below that, and the 7 that didn't decompose (1 with graphite)."], "members": [{"member": "Cu(P(CH3)3)(acac)", "note": "None up to 923 K in rev-vdW-DF2, r²SCAN+rVV10, optB88-vdW and RPBE. The cycles already deposit from 323 K in r²SCAN+rVV10 (solid Al2O3) and 373 K in RPBE (solid Al2O3), and only the favouring of that solid keeps this from counting. How much of it would form wasn't calculated. Any metal from the precursor by itself grows at this compound face's rates, though it would soon cover the face, so such growth may be false. As the precursor lands, a ligand already lets go of much of its hold on the metal, so its binding includes that, and its first barriers aren't those of the whole molecule. Whether a search finds such a form is partly chance, and can make similar precursors' binding differ by over 2 eV. The precursor's carbon has no sink in the model's main runs, so any that stays shuts the face, and limits the growth by assumption. A lack of deposition by the precursor alone, or a window's upper end, is therefore no sign that it's stable. In the other limit, if its carbon can also become graphite with no barrier, which may be too easy, the precursor alone still stops up to 650 °C in rev-vdW-DF2. Other residues, or fragments that don't reach bare C, can still shut the face, so that is no sign of stability either. At 50 to 75 °C in optB88-vdW the cycles don't settle, but swing, and their mean is given. Such swings need the model's uniform layer, and may not be real. Near or below the simulated amounts of O*, DFT's layers rebuild the face or react, so their saturation is unsure, and a real face may go on reacting."}, {"member": "Cu(P(CH3)3)Cp", "note": "None up to 923 K in r²SCAN+rVV10, optB88-vdW and RPBE. Perhaps lower in rev-vdW-DF2. With shared crowding, 348 K. The cycles already deposit from 373 K in optB88-vdW (solid C) and 398 K in RPBE (solid C), and only the favouring of that solid keeps this from counting. How much of it would form wasn't calculated. At 50 °C rev-vdW-DF2 favours solid C after Cu(P(CH3)3)Cp, by 0.19 eV an atom; and Al4C3 after AlH(CH3)2, by 0.10 eV an atom. The model keeps such atoms on top, for another dose to remove, so a real film may be less pure, or that solid. As the precursor lands, a ligand already lets go of much of its hold on the metal, so its binding includes that, and its first barriers aren't those of the whole molecule. Whether a search finds such a form is partly chance, and can make similar precursors' binding differ by over 2 eV. The precursor's carbon has no sink in the model's main runs, so any that stays shuts the face, and limits the growth by assumption. A lack of deposition by the precursor alone, or a window's upper end, is therefore no sign that it's stable. In the other limit, if its carbon can also become graphite with no barrier, which may be too easy, the precursor alone first goes on depositing at 350 °C in rev-vdW-DF2. Only bare C atoms and chains become graphite, so any other fragments can jam the face, and delay that by over 100 K. In rev-vdW-DF2 at 50 °C more of the metal goes into CuAl than into CuAl2. It counts as the film because the whole deposit is within 9 at.% of its composition. Growth counts as self-limited at 75 °C in optB88-vdW, though it's unlimited at a lower temperature. Only thresholds tell the two apart, so it may still rise in step with the dose. In rev-vdW-DF2 at 50 to 400 °C a dose converts or removes nearly all of the main solid in the one layer within reach, so with a deeper reach it might go on. Near or below the simulated amounts of Cu*, DFT's layers rebuild the face or react, so their saturation is unsure, and a real face may go on reacting.", "rev-vdW-DF2": 323.0}, {"member": "Cu(acac)2", "note": "None up to 923 K in rev-vdW-DF2, r²SCAN+rVV10, optB88-vdW and RPBE. The cycles already deposit from 423 K in RPBE (solid Al2O3), and only the favouring of that solid keeps this from counting. How much of it would form wasn't calculated. Any metal from the precursor by itself grows at this compound face's rates, though it would soon cover the face, so such growth may be false. As the precursor lands, a ligand already lets go of much of its hold on the metal, so its binding includes that, and its first barriers aren't those of the whole molecule. Whether a search finds such a form is partly chance, and can make similar precursors' binding differ by over 2 eV. The precursor's carbon has no sink in the model's main runs, so any that stays shuts the face, and limits the growth by assumption. A lack of deposition by the precursor alone, or a window's upper end, is therefore no sign that it's stable. In the other limit, if its carbon can also become graphite with no barrier, which may be too easy, the precursor alone still stops up to 650 °C in rev-vdW-DF2. Other residues, or fragments that don't reach bare C, can still shut the face, so that is no sign of stability either. At 225 °C in rev-vdW-DF2; 225 °C in optB88-vdW; 175 to 200 °C in RPBE the cycles don't settle, but swing, and their mean is given. Such swings need the model's uniform layer, and may not be real. Near or below the simulated amounts of O*, DFT's layers rebuild the face or react, so their saturation is unsure, and a real face may go on reacting."}, {"member": "Cu(dmap)2", "note": "None up to 923 K in rev-vdW-DF2, r²SCAN+rVV10, optB88-vdW and RPBE. The cycles already deposit from 423 K in RPBE (solid Al2O3), and only the favouring of that solid keeps this from counting. How much of it would form wasn't calculated. As the precursor lands, a ligand already lets go of much of its hold on the metal, so its binding includes that, and its first barriers aren't those of the whole molecule. Whether a search finds such a form is partly chance, and can make similar precursors' binding differ by over 2 eV. The precursor's carbon has no sink in the model's main runs, so any that stays shuts the face, and limits the growth by assumption. A lack of deposition by the precursor alone, or a window's upper end, is therefore no sign that it's stable. In the other limit, if its carbon can also become graphite with no barrier, which may be too easy, the precursor alone still stops up to 650 °C in rev-vdW-DF2. Other residues, or fragments that don't reach bare C, can still shut the face, so that is no sign of stability either. At 50 and 125 °C in rev-vdW-DF2; 150 °C in optB88-vdW; 50 °C in RPBE the cycles don't settle, but swing, and their mean is given. Such swings need the model's uniform layer, and may not be real. Near or below the simulated amounts of Cu* and O*, DFT's layers rebuild the face or react, so their saturation is unsure, and a real face may go on reacting."}, {"member": "Cu(hfac)(cod)", "note": "None up to 923 K in rev-vdW-DF2, r²SCAN+rVV10, optB88-vdW and RPBE. As the precursor lands, a ligand already lets go of much of its hold on the metal, so its binding includes that, and its first barriers aren't those of the whole molecule. Whether a search finds such a form is partly chance, and can make similar precursors' binding differ by over 2 eV. The precursor's carbon has no sink in the model's main runs, so any that stays shuts the face, and limits the growth by assumption. A lack of deposition by the precursor alone, or a window's upper end, is therefore no sign that it's stable. In the other limit, if its carbon can also become graphite with no barrier, which may be too easy, the precursor alone still stops up to 650 °C in rev-vdW-DF2. Other residues, or fragments that don't reach bare C, can still shut the face, so that is no sign of stability either. Near or below the simulated amounts of F* and O*, DFT's layers rebuild the face or react, so their saturation is unsure, and a real face may go on reacting."}, {"member": "Cu(hfac)(vtms)", "note": "None up to 923 K in rev-vdW-DF2, r²SCAN+rVV10, optB88-vdW and RPBE. The cycles already deposit from 348 K in RPBE (solid AlF3), and only the favouring of that solid keeps this from counting. How much of it would form wasn't calculated. As the precursor lands, a ligand already lets go of much of its hold on the metal, so its binding includes that, and its first barriers aren't those of the whole molecule. Whether a search finds such a form is partly chance, and can make similar precursors' binding differ by over 2 eV. The precursor's carbon has no sink in the model's main runs, so any that stays shuts the face, and limits the growth by assumption. A lack of deposition by the precursor alone, or a window's upper end, is therefore no sign that it's stable. In the other limit, if its carbon can also become graphite with no barrier, which may be too easy, the precursor alone still stops up to 650 °C in rev-vdW-DF2. Other residues, or fragments that don't reach bare C, can still shut the face, so that is no sign of stability either. Near or below the simulated amounts of F* and O*, DFT's layers rebuild the face or react, so their saturation is unsure, and a real face may go on reacting."}, {"member": "Cu(hfac)2", "note": "None up to 923 K in rev-vdW-DF2, r²SCAN+rVV10, optB88-vdW and RPBE. As the precursor lands, a ligand already lets go of much of its hold on the metal, so its binding includes that, and its first barriers aren't those of the whole molecule. Whether a search finds such a form is partly chance, and can make similar precursors' binding differ by over 2 eV. The precursor's carbon has no sink in the model's main runs, so any that stays shuts the face, and limits the growth by assumption. A lack of deposition by the precursor alone, or a window's upper end, is therefore no sign that it's stable. In the other limit, if its carbon can also become graphite with no barrier, which may be too easy, the precursor alone still stops up to 650 °C in rev-vdW-DF2. Other residues, or fragments that don't reach bare C, can still shut the face, so that is no sign of stability either. Near or below the simulated amounts of F* and O*, DFT's layers rebuild the face or react, so their saturation is unsure, and a real face may go on reacting."}, {"member": "[Cu(Me-amd)]2", "note": "None up to 923 K in r²SCAN+rVV10, optB88-vdW and RPBE. Perhaps lower in rev-vdW-DF2. With shared crowding, none. The cycles already deposit from 373 K in optB88-vdW (solid AlN) and 398 K in RPBE (solid AlN), and only the favouring of that solid keeps this from counting. How much of it would form wasn't calculated. At 50 °C rev-vdW-DF2 favours solid AlN after [Cu(Me-amd)]2, by 0.81 eV an atom. The model keeps such atoms on top, for another dose to remove, so a real film may be less pure, or that solid. Any metal from the precursor by itself grows at this compound face's rates, though it would soon cover the face, so such growth may be false. As the precursor lands, a ligand already lets go of much of its hold on the metal, so its binding includes that, and its first barriers aren't those of the whole molecule. Whether a search finds such a form is partly chance, and can make similar precursors' binding differ by over 2 eV. The precursor's carbon has no sink in the model's main runs, so any that stays shuts the face, and limits the growth by assumption. A lack of deposition by the precursor alone, or a window's upper end, is therefore no sign that it's stable. In the other limit, if its carbon can also become graphite with no barrier, which may be too easy, the precursor alone first goes on depositing at 400 °C in rev-vdW-DF2. Only bare C atoms and chains become graphite, so any other fragments can jam the face, and delay that by over 100 K. In rev-vdW-DF2 at 50 to 125 and 250 to 400 °C a dose converts or removes nearly all of the main solid in the one layer within reach, so with a deeper reach it might go on. Near or below the simulated amounts of Cu*, Me-amd*, C* and N*, DFT's layers rebuild the face or react, so their saturation is unsure, and a real face may go on reacting.", "rev-vdW-DF2": 323.0}, {"member": "[Cu(iPr-amd)]2", "note": "None up to 923 K in rev-vdW-DF2, r²SCAN+rVV10, optB88-vdW and RPBE. The cycles already deposit from 323 K in rev-vdW-DF2 (solid Al4C3) and 373 K in optB88-vdW (solid AlN), and only the favouring of that solid keeps this from counting. How much of it would form wasn't calculated. Any metal from the precursor by itself grows at this compound face's rates, though it would soon cover the face, so such growth may be false. As the precursor lands, a ligand already lets go of much of its hold on the metal, so its binding includes that, and its first barriers aren't those of the whole molecule. Whether a search finds such a form is partly chance, and can make similar precursors' binding differ by over 2 eV. The precursor's carbon has no sink in the model's main runs, so any that stays shuts the face, and limits the growth by assumption. A lack of deposition by the precursor alone, or a window's upper end, is therefore no sign that it's stable. In the other limit, if its carbon can also become graphite with no barrier, which may be too easy, the precursor alone first goes on depositing at 400 °C in rev-vdW-DF2. Only bare C atoms and chains become graphite, so any other fragments can jam the face, and delay that by over 100 K. In rev-vdW-DF2 at 50 to 400 °C a dose converts or removes nearly all of the main solid in the one layer within reach, so with a deeper reach it might go on. Near or below the simulated amounts of Cu*, iPr-amd*, C* and N*, DFT's layers rebuild the face or react, so their saturation is unsure, and a real face may go on reacting."}, {"member": "[CuCl]3", "note": "None up to 923 K in r²SCAN+rVV10. The cycles already deposit from 323 K in r²SCAN+rVV10 (solid AlCl3), and only the favouring of that solid keeps this from counting. How much of it would form wasn't calculated. For this halide the functionals may err downhill. rev-vdW-DF2's enthalpy of 1/4 [CuCl]4(g) → Cu(s) + 1/2 Cl2(g) at 25 °C is 0.72 eV, 28% under ωB97M-V's 1.00 (which uses the metal's measured sublimation), and optB88-vdW's is near it. So their growth, above all by the precursor alone, may be false or begin too cold. Any metal from the precursor by itself grows at this compound face's rates, though it would soon cover the face, so such growth may be false. AlCl3 leaves as fast as its vapour pressure in the model allows at 50 °C in rev-vdW-DF2; 50 to 100 °C in r²SCAN+rVV10; 50 °C in optB88-vdW. That rate is an upper bound, and the pressure can be several powers of ten off, so any etching, onset or end of growth there is unsure. In rev-vdW-DF2 CuCl's dose is over 10,000 times its vapour pressure at 50 °C, so it would probably just condense there. The model doesn't let it, so any growth there may be false. In rev-vdW-DF2 at 50 to 400 °C a dose converts or removes nearly all of the main solid in the one layer within reach, so with a deeper reach it might go on. Near or below the simulated amounts of Cu* and Cl*, DFT's layers rebuild the face or react, so their saturation is unsure, and a real face may go on reacting.", "rev-vdW-DF2": 348.0, "optB88-vdW": 373.0, "RPBE": 423.0}, {"member": "[CuI]3", "note": "None up to 923 K in rev-vdW-DF2, r²SCAN+rVV10 and optB88-vdW. With shared crowding, 348 K. The cycles already deposit from 348 K in rev-vdW-DF2 (solid CuI), 323 K in r²SCAN+rVV10 (solid CuI) and 373 K in optB88-vdW (solid CuI), and only the favouring of that solid keeps this from counting. How much of it would form wasn't calculated. For this halide the functionals may err downhill. rev-vdW-DF2's enthalpy of 1/4 [CuI]4(g) → Cu(s) + 1/2 I2(g) at 25 °C is 0.16 eV, 62% under ωB97M-V's 0.42 (which uses the metal's measured sublimation), and optB88-vdW's is near it. So their growth, above all by the precursor alone, may be false or begin too cold. Any metal from the precursor by itself grows at this compound face's rates, though it would soon cover the face, so such growth may be false. AlI3 leaves as fast as its vapour pressure in the model allows at 50 °C in r²SCAN+rVV10; 75 °C in optB88-vdW. That rate is an upper bound, and the pressure can be several powers of ten off, so any etching, onset or end of growth there is unsure. In rev-vdW-DF2 CuI's dose is over 10,000 times its vapour pressure at 50 to 175 °C, so it would probably just condense there. The model doesn't let it, so any growth there may be false. In rev-vdW-DF2 at 50 to 175 °C a dose converts or removes nearly all of the main solid in the one layer within reach, so with a deeper reach it might go on. Near or below the simulated amounts of Cu* and I*, DFT's layers rebuild the face or react, so their saturation is unsure, and a real face may go on reacting.", "RPBE": 423.0}]}, {"quantity": "the lowest temperature at which the precursor by itself goes on depositing its metal, or a carbide, nitride, oxide or phosphide of it, in K", "methods_and_checks": ["Our own mean-field simulations of thermal ALD on one face of the film, every 25 °C from 50 to 650 °C, with rate constants from plane-wave DFT: rev-vdW-DF2's structures and vibrations, and each functional's single points. Doses are 10 Pa of the precursor for 2 s and 100 Pa of each co-reactant for 10 s. optB88-vdW is close kin to rev-vdW-DF2, and RPBE has no dispersion, which can give a molecule a false barrier to landing. The model has only the film's own surface and buries free carbon only where a quantity says so, so it can miss the decomposition that ends a real window. It assumes that by-products never return, so that an uphill cycle can run, that a dose of Si or B limits itself, and that just one layer of a compound film can react in a cycle, and mixes freely. It also assumes that H and a co-reactant's own species don't crowd the precursor's, though in DFT's layers they do. Many windows rest on that, so a note gives rev-vdW-DF2's value with shared crowding where it differs. Each cycle has its own list of steps, whose choice can change a carbon-bearing precursor's growth hundreds of times, and decide whether there is any. A full layer can jam, since a step's products need their whole size in it, which can give a false lack of growth. Growth can be very sensitive to those sizes: making one residue 7% smaller cut one cycle's a hundredfold, and giving fragments that differ only in H their own sizes, in place of one, moved some onsets by over 200 K, in several functionals alike. Growth counts as the film's where it's near its composition, the precursor doesn't go on depositing with its residues, and no one foreign solid stays favoured, with over one atom a nm² of its foreign elements on the face, through all the doses (in unlimited growth, the precursor's) of the last cycle, or of most of the last ones where they swing. One usually is after some dose, so a real film may be impure. Growth doesn't count as self-limited where a longer dose of the precursor, or of a co-reactant with Al or Zn, was found to raise the deposit steeply, to several layers. All four functionals put every checked deposition from a halide, a carbonyl or RuO4 too far uphill, by about half of its enthalpy's mean size, so a lack of growth, or etching, may be false even where they agree. This model missed our pass mark against published processes (70% of each outcome right, and temperatures within 50 K, better than guessing their median and 75% in order). So did an earlier version, whose cases guided its changes. It ran at its own doses, on flat faces, and is fitted to no case, but wasn't built blind to any. Growth counted, self-limited or not, at any temperature that the paper tried, unless one foreign solid stayed favoured. The figures are rev-vdW-DF2's. Its new cases are too few for a pass. Of 6 processes that grew the metal, it grew it in 3, but all of those are just old cases with one more dose. In 6 that grew an oxide or a nitride, it grew no metal, but nothing else either. For 7 precursors, its temperatures of decomposition were a mean 219 K from the published ones (42% of the absolute temperature; +162 K with its sign), or 120 K (23%; +40 K) if their carbon can become graphite, against 85 K for guessing their median. Many of the published ones are only upper bounds, and one is disputed. On the old cases, which are no test of the changes, it grew the metal in 19 of the 24 that did (RPBE in 4, and rev-vdW-DF2 in 2 if every adsorbate crowds every other), and wrongly in 3 of the 11 that didn't. It was off by 78 K (16%; +58 K) in 18 lowest reported temperatures of growth, against 47 K for guessing, and by 267 K (50%; +255 K) in 8 of decomposition, or 126 K (24%; +37 K) with graphite, against 86 K. Temperatures outside 50 to 650 °C count as those ends, and without graphite 9 of the 15 precursors didn't decompose below 650 °C. Most of the processes that grew the metal burn the ligands of Ru, Rh or Ir, and none confirms the model's growth from a chloride, or of a silicide or an aluminide. The model also missed our pass mark on published processes for Co, Cu, Ni, Pt, W and four nitrides, with no silicide or aluminide among them. They were listed beforehand, but the model was then changed after runs on closely related cycles, and a few weren't calculated. In rev-vdW-DF2 it grew the metal in 13 of 15 that did (7 if every adsorbate crowds every other, and 4 in RPBE), though two of those were only a Cu precursor's own decomposition. The count stayed at 13 until more of nitrogen's steps were added, which made it 14, but that came after these results had been seen, so the gain is no test. It grew the metal in just 2 of 12 more that had been set aside as poorer tests. It grew a conducting nitride in 2 of 10 that did, and only from 450 °C. Of 28 that gave an oxide, another nitride or nothing, it wrongly grew the conductor in 11 (4 with that crowding), and nothing in 14. With O₂ or O₃ as the only co-reactant, all 12 processes of Co, Cu, Ni and W really gave oxides, but it gave the metal in 7. It was off by a mean 122 K (23% of the absolute temperature; +89 K with its sign) in 11 lowest reported temperatures of growth, most of all on the nitrides, against 79 K for guessing their median. In 11 temperatures of decomposition, many only bounds and none on Cu or Ni, it was off by 264 K (51%; +264 K), or 135 K (26%; +84 K) with graphite, against 66 K. Those figures count as 650 °C the 2 that didn't grow below that, and the 7 that didn't decompose (1 with graphite)."], "members": [{"member": "Cu(P(CH3)3)(acac)", "note": "With shared crowding, 923 K. Any metal from the precursor by itself grows at this compound face's rates, though it would soon cover the face, so such growth may be false. As the precursor lands, a ligand already lets go of much of its hold on the metal, so its binding includes that, and its first barriers aren't those of the whole molecule. Whether a search finds such a form is partly chance, and can make similar precursors' binding differ by over 2 eV. The precursor's carbon has no sink in the model's main runs, so any that stays shuts the face, and limits the growth by assumption. A lack of deposition by the precursor alone, or a window's upper end, is therefore no sign that it's stable. In the other limit, if its carbon can also become graphite with no barrier, which may be too easy, the precursor alone still stops up to 650 °C in rev-vdW-DF2. Other residues, or fragments that don't reach bare C, can still shut the face, so that is no sign of stability either. Near or below the simulated amounts of O*, DFT's layers rebuild the face or react, so their saturation is unsure, and a real face may go on reacting.", "rev-vdW-DF2": 848.0, "r²SCAN+rVV10": 923.0, "optB88-vdW": 873.0, "RPBE": 873.0}, {"member": "Cu(P(CH3)3)Cp", "note": "No temperature can be given in rev-vdW-DF2, r²SCAN+rVV10, optB88-vdW and RPBE. As the precursor lands, a ligand already lets go of much of its hold on the metal, so its binding includes that, and its first barriers aren't those of the whole molecule. Whether a search finds such a form is partly chance, and can make similar precursors' binding differ by over 2 eV. The precursor's carbon has no sink in the model's main runs, so any that stays shuts the face, and limits the growth by assumption. A lack of deposition by the precursor alone, or a window's upper end, is therefore no sign that it's stable. In the other limit, if its carbon can also become graphite with no barrier, which may be too easy, the precursor alone first goes on depositing at 350 °C in rev-vdW-DF2. Only bare C atoms and chains become graphite, so any other fragments can jam the face, and delay that by over 100 K. Near or below the simulated amounts of Cu*, DFT's layers rebuild the face or react, so their saturation is unsure, and a real face may go on reacting."}, {"member": "Cu(acac)2", "note": "No temperature can be given in r²SCAN+rVV10. With shared crowding, none. Any metal from the precursor by itself grows at this compound face's rates, though it would soon cover the face, so such growth may be false. As the precursor lands, a ligand already lets go of much of its hold on the metal, so its binding includes that, and its first barriers aren't those of the whole molecule. Whether a search finds such a form is partly chance, and can make similar precursors' binding differ by over 2 eV. The precursor's carbon has no sink in the model's main runs, so any that stays shuts the face, and limits the growth by assumption. A lack of deposition by the precursor alone, or a window's upper end, is therefore no sign that it's stable. In the other limit, if its carbon can also become graphite with no barrier, which may be too easy, the precursor alone still stops up to 650 °C in rev-vdW-DF2. Other residues, or fragments that don't reach bare C, can still shut the face, so that is no sign of stability either. Near or below the simulated amounts of O*, DFT's layers rebuild the face or react, so their saturation is unsure, and a real face may go on reacting.", "rev-vdW-DF2": 873.0, "optB88-vdW": 898.0, "RPBE": 873.0}, {"member": "Cu(dmap)2", "note": "No temperature can be given in rev-vdW-DF2, r²SCAN+rVV10, optB88-vdW and RPBE. As the precursor lands, a ligand already lets go of much of its hold on the metal, so its binding includes that, and its first barriers aren't those of the whole molecule. Whether a search finds such a form is partly chance, and can make similar precursors' binding differ by over 2 eV. The precursor's carbon has no sink in the model's main runs, so any that stays shuts the face, and limits the growth by assumption. A lack of deposition by the precursor alone, or a window's upper end, is therefore no sign that it's stable. In the other limit, if its carbon can also become graphite with no barrier, which may be too easy, the precursor alone still stops up to 650 °C in rev-vdW-DF2. Other residues, or fragments that don't reach bare C, can still shut the face, so that is no sign of stability either. Near or below the simulated amounts of Cu* and O*, DFT's layers rebuild the face or react, so their saturation is unsure, and a real face may go on reacting."}, {"member": "Cu(hfac)(cod)", "note": "No temperature can be given in rev-vdW-DF2, r²SCAN+rVV10, optB88-vdW and RPBE. As the precursor lands, a ligand already lets go of much of its hold on the metal, so its binding includes that, and its first barriers aren't those of the whole molecule. Whether a search finds such a form is partly chance, and can make similar precursors' binding differ by over 2 eV. The precursor's carbon has no sink in the model's main runs, so any that stays shuts the face, and limits the growth by assumption. A lack of deposition by the precursor alone, or a window's upper end, is therefore no sign that it's stable. In the other limit, if its carbon can also become graphite with no barrier, which may be too easy, the precursor alone still stops up to 650 °C in rev-vdW-DF2. Other residues, or fragments that don't reach bare C, can still shut the face, so that is no sign of stability either. Near or below the simulated amounts of F* and O*, DFT's layers rebuild the face or react, so their saturation is unsure, and a real face may go on reacting."}, {"member": "Cu(hfac)(vtms)", "note": "No temperature can be given in rev-vdW-DF2, r²SCAN+rVV10, optB88-vdW and RPBE. As the precursor lands, a ligand already lets go of much of its hold on the metal, so its binding includes that, and its first barriers aren't those of the whole molecule. Whether a search finds such a form is partly chance, and can make similar precursors' binding differ by over 2 eV. The precursor's carbon has no sink in the model's main runs, so any that stays shuts the face, and limits the growth by assumption. A lack of deposition by the precursor alone, or a window's upper end, is therefore no sign that it's stable. In the other limit, if its carbon can also become graphite with no barrier, which may be too easy, the precursor alone still stops up to 650 °C in rev-vdW-DF2. Other residues, or fragments that don't reach bare C, can still shut the face, so that is no sign of stability either. Near or below the simulated amounts of F* and O*, DFT's layers rebuild the face or react, so their saturation is unsure, and a real face may go on reacting."}, {"member": "Cu(hfac)2", "note": "No temperature can be given in rev-vdW-DF2, r²SCAN+rVV10, optB88-vdW and RPBE. As the precursor lands, a ligand already lets go of much of its hold on the metal, so its binding includes that, and its first barriers aren't those of the whole molecule. Whether a search finds such a form is partly chance, and can make similar precursors' binding differ by over 2 eV. The precursor's carbon has no sink in the model's main runs, so any that stays shuts the face, and limits the growth by assumption. A lack of deposition by the precursor alone, or a window's upper end, is therefore no sign that it's stable. In the other limit, if its carbon can also become graphite with no barrier, which may be too easy, the precursor alone still stops up to 650 °C in rev-vdW-DF2. Other residues, or fragments that don't reach bare C, can still shut the face, so that is no sign of stability either. Near or below the simulated amounts of F* and O*, DFT's layers rebuild the face or react, so their saturation is unsure, and a real face may go on reacting."}, {"member": "[Cu(Me-amd)]2", "note": "With shared crowding, 523 K. Any metal from the precursor by itself grows at this compound face's rates, though it would soon cover the face, so such growth may be false. As the precursor lands, a ligand already lets go of much of its hold on the metal, so its binding includes that, and its first barriers aren't those of the whole molecule. Whether a search finds such a form is partly chance, and can make similar precursors' binding differ by over 2 eV. The precursor's carbon has no sink in the model's main runs, so any that stays shuts the face, and limits the growth by assumption. A lack of deposition by the precursor alone, or a window's upper end, is therefore no sign that it's stable. In the other limit, if its carbon can also become graphite with no barrier, which may be too easy, the precursor alone first goes on depositing at 400 °C in rev-vdW-DF2. Only bare C atoms and chains become graphite, so any other fragments can jam the face, and delay that by over 100 K. Near or below the simulated amounts of Cu*, Me-amd*, C* and N*, DFT's layers rebuild the face or react, so their saturation is unsure, and a real face may go on reacting.", "rev-vdW-DF2": 673.0, "r²SCAN+rVV10": 723.0, "optB88-vdW": 423.0, "RPBE": 523.0}, {"member": "[Cu(iPr-amd)]2", "note": "With shared crowding, 648 K. Any metal from the precursor by itself grows at this compound face's rates, though it would soon cover the face, so such growth may be false. As the precursor lands, a ligand already lets go of much of its hold on the metal, so its binding includes that, and its first barriers aren't those of the whole molecule. Whether a search finds such a form is partly chance, and can make similar precursors' binding differ by over 2 eV. The precursor's carbon has no sink in the model's main runs, so any that stays shuts the face, and limits the growth by assumption. A lack of deposition by the precursor alone, or a window's upper end, is therefore no sign that it's stable. In the other limit, if its carbon can also become graphite with no barrier, which may be too easy, the precursor alone first goes on depositing at 400 °C in rev-vdW-DF2. Only bare C atoms and chains become graphite, so any other fragments can jam the face, and delay that by over 100 K. Near or below the simulated amounts of Cu*, iPr-amd*, C* and N*, DFT's layers rebuild the face or react, so their saturation is unsure, and a real face may go on reacting.", "rev-vdW-DF2": 598.0, "r²SCAN+rVV10": 498.0, "optB88-vdW": 623.0, "RPBE": 523.0}, {"member": "[CuCl]3", "note": "None up to 923 K in RPBE. For this halide the functionals may err downhill. rev-vdW-DF2's enthalpy of 1/4 [CuCl]4(g) → Cu(s) + 1/2 Cl2(g) at 25 °C is 0.72 eV, 28% under ωB97M-V's 1.00 (which uses the metal's measured sublimation), and optB88-vdW's is near it. So their growth, above all by the precursor alone, may be false or begin too cold. Any metal from the precursor by itself grows at this compound face's rates, though it would soon cover the face, so such growth may be false. In rev-vdW-DF2 CuCl's dose is over 10,000 times its vapour pressure at 50 °C, so it would probably just condense there. The model doesn't let it, so any growth there may be false. Near or below the simulated amounts of Cu* and Cl*, DFT's layers rebuild the face or react, so their saturation is unsure, and a real face may go on reacting.", "rev-vdW-DF2": 748.0, "r²SCAN+rVV10": 798.0, "optB88-vdW": 798.0}, {"member": "[CuI]3", "note": "Perhaps lower in rev-vdW-DF2 and r²SCAN+rVV10. For this halide the functionals may err downhill. rev-vdW-DF2's enthalpy of 1/4 [CuI]4(g) → Cu(s) + 1/2 I2(g) at 25 °C is 0.16 eV, 62% under ωB97M-V's 0.42 (which uses the metal's measured sublimation), and optB88-vdW's is near it. So their growth, above all by the precursor alone, may be false or begin too cold. Any metal from the precursor by itself grows at this compound face's rates, though it would soon cover the face, so such growth may be false. In rev-vdW-DF2 CuI's dose is over 10,000 times its vapour pressure at 50 to 175 °C, so it would probably just condense there. The model doesn't let it, so any growth there may be false. Near or below the simulated amounts of Cu* and I*, DFT's layers rebuild the face or react, so their saturation is unsure, and a real face may go on reacting.", "rev-vdW-DF2": 323.0, "r²SCAN+rVV10": 323.0, "optB88-vdW": 348.0, "RPBE": 498.0}], "agreement": {"margin": 25.0, "all methods but RPBE": {"on_each_member's_sign": {"agree": 6, "disagree": 0}, "on_each_pair's_order": {"agree": 13, "disagree": 1, "too_close_to_tell": 1}}, "all methods": {"on_each_member's_sign": {"agree": 6, "disagree": 0}, "on_each_pair's_order": {"agree": 11, "disagree": 1, "too_close_to_tell": 3}}, "optB88-vdW against rev-vdW-DF2": {"on_each_member's_sign": {"agree": 6, "disagree": 0}, "on_each_pair's_order": {"agree": 13, "disagree": 1, "too_close_to_tell": 1}, "mean_difference": -16.7, "mean_absolute_difference_as_percent_of_the_mean_size": 9.8, "mean_absolute_difference_in_changes_between_members_as_percent_of_their_mean_size": 42.0}, "r²SCAN+rVV10 against rev-vdW-DF2": {"on_each_member's_sign": {"agree": 5, "disagree": 0}, "on_each_pair's_order": {"agree": 10, "disagree": 0}, "mean_difference": 15.0, "mean_absolute_difference_as_percent_of_the_mean_size": 8.6, "mean_absolute_difference_in_changes_between_members_as_percent_of_their_mean_size": 33.3}, "RPBE against rev-vdW-DF2": {"on_each_member's_sign": {"agree": 5, "disagree": 0}, "on_each_pair's_order": {"agree": 6, "disagree": 0, "too_close_to_tell": 4}, "mean_difference": -5.0, "mean_absolute_difference_as_percent_of_the_mean_size": 12.8, "mean_absolute_difference_in_changes_between_members_as_percent_of_their_mean_size": 55.6}}}, {"quantity": "the lowest temperature at which one dose of the precursor by itself leaves a C atom a nm² in broken ligands, in K", "methods_and_checks": ["Our own mean-field simulations of thermal ALD on one face of the film, every 25 °C from 50 to 650 °C, with rate constants from plane-wave DFT: rev-vdW-DF2's structures and vibrations, and each functional's single points. Doses are 10 Pa of the precursor for 2 s and 100 Pa of each co-reactant for 10 s. optB88-vdW is close kin to rev-vdW-DF2, and RPBE has no dispersion, which can give a molecule a false barrier to landing. The model has only the film's own surface and buries free carbon only where a quantity says so, so it can miss the decomposition that ends a real window. It assumes that by-products never return, so that an uphill cycle can run, that a dose of Si or B limits itself, and that just one layer of a compound film can react in a cycle, and mixes freely. It also assumes that H and a co-reactant's own species don't crowd the precursor's, though in DFT's layers they do. Many windows rest on that, so a note gives rev-vdW-DF2's value with shared crowding where it differs. Each cycle has its own list of steps, whose choice can change a carbon-bearing precursor's growth hundreds of times, and decide whether there is any. A full layer can jam, since a step's products need their whole size in it, which can give a false lack of growth. Growth can be very sensitive to those sizes: making one residue 7% smaller cut one cycle's a hundredfold, and giving fragments that differ only in H their own sizes, in place of one, moved some onsets by over 200 K, in several functionals alike. Growth counts as the film's where it's near its composition, the precursor doesn't go on depositing with its residues, and no one foreign solid stays favoured, with over one atom a nm² of its foreign elements on the face, through all the doses (in unlimited growth, the precursor's) of the last cycle, or of most of the last ones where they swing. One usually is after some dose, so a real film may be impure. Growth doesn't count as self-limited where a longer dose of the precursor, or of a co-reactant with Al or Zn, was found to raise the deposit steeply, to several layers. All four functionals put every checked deposition from a halide, a carbonyl or RuO4 too far uphill, by about half of its enthalpy's mean size, so a lack of growth, or etching, may be false even where they agree. This model missed our pass mark against published processes (70% of each outcome right, and temperatures within 50 K, better than guessing their median and 75% in order). So did an earlier version, whose cases guided its changes. It ran at its own doses, on flat faces, and is fitted to no case, but wasn't built blind to any. Growth counted, self-limited or not, at any temperature that the paper tried, unless one foreign solid stayed favoured. The figures are rev-vdW-DF2's. Its new cases are too few for a pass. Of 6 processes that grew the metal, it grew it in 3, but all of those are just old cases with one more dose. In 6 that grew an oxide or a nitride, it grew no metal, but nothing else either. For 7 precursors, its temperatures of decomposition were a mean 219 K from the published ones (42% of the absolute temperature; +162 K with its sign), or 120 K (23%; +40 K) if their carbon can become graphite, against 85 K for guessing their median. Many of the published ones are only upper bounds, and one is disputed. On the old cases, which are no test of the changes, it grew the metal in 19 of the 24 that did (RPBE in 4, and rev-vdW-DF2 in 2 if every adsorbate crowds every other), and wrongly in 3 of the 11 that didn't. It was off by 78 K (16%; +58 K) in 18 lowest reported temperatures of growth, against 47 K for guessing, and by 267 K (50%; +255 K) in 8 of decomposition, or 126 K (24%; +37 K) with graphite, against 86 K. Temperatures outside 50 to 650 °C count as those ends, and without graphite 9 of the 15 precursors didn't decompose below 650 °C. Most of the processes that grew the metal burn the ligands of Ru, Rh or Ir, and none confirms the model's growth from a chloride, or of a silicide or an aluminide. The model also missed our pass mark on published processes for Co, Cu, Ni, Pt, W and four nitrides, with no silicide or aluminide among them. They were listed beforehand, but the model was then changed after runs on closely related cycles, and a few weren't calculated. In rev-vdW-DF2 it grew the metal in 13 of 15 that did (7 if every adsorbate crowds every other, and 4 in RPBE), though two of those were only a Cu precursor's own decomposition. The count stayed at 13 until more of nitrogen's steps were added, which made it 14, but that came after these results had been seen, so the gain is no test. It grew the metal in just 2 of 12 more that had been set aside as poorer tests. It grew a conducting nitride in 2 of 10 that did, and only from 450 °C. Of 28 that gave an oxide, another nitride or nothing, it wrongly grew the conductor in 11 (4 with that crowding), and nothing in 14. With O₂ or O₃ as the only co-reactant, all 12 processes of Co, Cu, Ni and W really gave oxides, but it gave the metal in 7. It was off by a mean 122 K (23% of the absolute temperature; +89 K with its sign) in 11 lowest reported temperatures of growth, most of all on the nitrides, against 79 K for guessing their median. In 11 temperatures of decomposition, many only bounds and none on Cu or Ni, it was off by 264 K (51%; +264 K), or 135 K (26%; +84 K) with graphite, against 66 K. Those figures count as 650 °C the 2 that didn't grow below that, and the 7 that didn't decompose (1 with graphite)."], "members": [{"member": "Cu(P(CH3)3)(acac)", "note": "Perhaps lower in rev-vdW-DF2, r²SCAN+rVV10 and optB88-vdW. Any metal from the precursor by itself grows at this compound face's rates, though it would soon cover the face, so such growth may be false. As the precursor lands, a ligand already lets go of much of its hold on the metal, so its binding includes that, and its first barriers aren't those of the whole molecule. Whether a search finds such a form is partly chance, and can make similar precursors' binding differ by over 2 eV. The precursor's carbon has no sink in the model's main runs, so any that stays shuts the face, and limits the growth by assumption. A lack of deposition by the precursor alone, or a window's upper end, is therefore no sign that it's stable. In the other limit, if its carbon can also become graphite with no barrier, which may be too easy, the precursor alone still stops up to 650 °C in rev-vdW-DF2. Other residues, or fragments that don't reach bare C, can still shut the face, so that is no sign of stability either. Near or below the simulated amounts of O*, DFT's layers rebuild the face or react, so their saturation is unsure, and a real face may go on reacting.", "rev-vdW-DF2": 323.0, "r²SCAN+rVV10": 323.0, "optB88-vdW": 323.0, "RPBE": 373.0}, {"member": "Cu(P(CH3)3)Cp", "note": "As the precursor lands, a ligand already lets go of much of its hold on the metal, so its binding includes that, and its first barriers aren't those of the whole molecule. Whether a search finds such a form is partly chance, and can make similar precursors' binding differ by over 2 eV. The precursor's carbon has no sink in the model's main runs, so any that stays shuts the face, and limits the growth by assumption. A lack of deposition by the precursor alone, or a window's upper end, is therefore no sign that it's stable. In the other limit, if its carbon can also become graphite with no barrier, which may be too easy, the precursor alone first goes on depositing at 350 °C in rev-vdW-DF2. Only bare C atoms and chains become graphite, so any other fragments can jam the face, and delay that by over 100 K. Near or below the simulated amounts of Cu*, DFT's layers rebuild the face or react, so their saturation is unsure, and a real face may go on reacting.", "rev-vdW-DF2": 448.0, "r²SCAN+rVV10": 448.0, "optB88-vdW": 473.0, "RPBE": 448.0}, {"member": "Cu(acac)2", "note": "Perhaps lower in rev-vdW-DF2, r²SCAN+rVV10 and optB88-vdW. Any metal from the precursor by itself grows at this compound face's rates, though it would soon cover the face, so such growth may be false. As the precursor lands, a ligand already lets go of much of its hold on the metal, so its binding includes that, and its first barriers aren't those of the whole molecule. Whether a search finds such a form is partly chance, and can make similar precursors' binding differ by over 2 eV. The precursor's carbon has no sink in the model's main runs, so any that stays shuts the face, and limits the growth by assumption. A lack of deposition by the precursor alone, or a window's upper end, is therefore no sign that it's stable. In the other limit, if its carbon can also become graphite with no barrier, which may be too easy, the precursor alone still stops up to 650 °C in rev-vdW-DF2. Other residues, or fragments that don't reach bare C, can still shut the face, so that is no sign of stability either. Near or below the simulated amounts of O*, DFT's layers rebuild the face or react, so their saturation is unsure, and a real face may go on reacting.", "rev-vdW-DF2": 323.0, "r²SCAN+rVV10": 323.0, "optB88-vdW": 323.0, "RPBE": 373.0}, {"member": "Cu(dmap)2", "note": "None up to 923 K in RPBE. With shared crowding, none. As the precursor lands, a ligand already lets go of much of its hold on the metal, so its binding includes that, and its first barriers aren't those of the whole molecule. Whether a search finds such a form is partly chance, and can make similar precursors' binding differ by over 2 eV. The precursor's carbon has no sink in the model's main runs, so any that stays shuts the face, and limits the growth by assumption. A lack of deposition by the precursor alone, or a window's upper end, is therefore no sign that it's stable. In the other limit, if its carbon can also become graphite with no barrier, which may be too easy, the precursor alone still stops up to 650 °C in rev-vdW-DF2. Other residues, or fragments that don't reach bare C, can still shut the face, so that is no sign of stability either. Near or below the simulated amounts of Cu* and O*, DFT's layers rebuild the face or react, so their saturation is unsure, and a real face may go on reacting.", "rev-vdW-DF2": 423.0, "r²SCAN+rVV10": 423.0, "optB88-vdW": 398.0}, {"member": "Cu(hfac)(cod)", "note": "Perhaps lower in rev-vdW-DF2, r²SCAN+rVV10, optB88-vdW and RPBE. As the precursor lands, a ligand already lets go of much of its hold on the metal, so its binding includes that, and its first barriers aren't those of the whole molecule. Whether a search finds such a form is partly chance, and can make similar precursors' binding differ by over 2 eV. The precursor's carbon has no sink in the model's main runs, so any that stays shuts the face, and limits the growth by assumption. A lack of deposition by the precursor alone, or a window's upper end, is therefore no sign that it's stable. In the other limit, if its carbon can also become graphite with no barrier, which may be too easy, the precursor alone still stops up to 650 °C in rev-vdW-DF2. Other residues, or fragments that don't reach bare C, can still shut the face, so that is no sign of stability either. Near or below the simulated amounts of F* and O*, DFT's layers rebuild the face or react, so their saturation is unsure, and a real face may go on reacting.", "rev-vdW-DF2": 323.0, "r²SCAN+rVV10": 323.0, "optB88-vdW": 323.0, "RPBE": 323.0}, {"member": "Cu(hfac)(vtms)", "note": "Perhaps lower in rev-vdW-DF2, r²SCAN+rVV10, optB88-vdW and RPBE. As the precursor lands, a ligand already lets go of much of its hold on the metal, so its binding includes that, and its first barriers aren't those of the whole molecule. Whether a search finds such a form is partly chance, and can make similar precursors' binding differ by over 2 eV. The precursor's carbon has no sink in the model's main runs, so any that stays shuts the face, and limits the growth by assumption. A lack of deposition by the precursor alone, or a window's upper end, is therefore no sign that it's stable. In the other limit, if its carbon can also become graphite with no barrier, which may be too easy, the precursor alone still stops up to 650 °C in rev-vdW-DF2. Other residues, or fragments that don't reach bare C, can still shut the face, so that is no sign of stability either. Near or below the simulated amounts of F* and O*, DFT's layers rebuild the face or react, so their saturation is unsure, and a real face may go on reacting.", "rev-vdW-DF2": 323.0, "r²SCAN+rVV10": 323.0, "optB88-vdW": 323.0, "RPBE": 323.0}, {"member": "Cu(hfac)2", "note": "Perhaps lower in rev-vdW-DF2, r²SCAN+rVV10, optB88-vdW and RPBE. As the precursor lands, a ligand already lets go of much of its hold on the metal, so its binding includes that, and its first barriers aren't those of the whole molecule. Whether a search finds such a form is partly chance, and can make similar precursors' binding differ by over 2 eV. The precursor's carbon has no sink in the model's main runs, so any that stays shuts the face, and limits the growth by assumption. A lack of deposition by the precursor alone, or a window's upper end, is therefore no sign that it's stable. In the other limit, if its carbon can also become graphite with no barrier, which may be too easy, the precursor alone still stops up to 650 °C in rev-vdW-DF2. Other residues, or fragments that don't reach bare C, can still shut the face, so that is no sign of stability either. Near or below the simulated amounts of F* and O*, DFT's layers rebuild the face or react, so their saturation is unsure, and a real face may go on reacting.", "rev-vdW-DF2": 323.0, "r²SCAN+rVV10": 323.0, "optB88-vdW": 323.0, "RPBE": 323.0}, {"member": "[Cu(Me-amd)]2", "note": "Any metal from the precursor by itself grows at this compound face's rates, though it would soon cover the face, so such growth may be false. As the precursor lands, a ligand already lets go of much of its hold on the metal, so its binding includes that, and its first barriers aren't those of the whole molecule. Whether a search finds such a form is partly chance, and can make similar precursors' binding differ by over 2 eV. The precursor's carbon has no sink in the model's main runs, so any that stays shuts the face, and limits the growth by assumption. A lack of deposition by the precursor alone, or a window's upper end, is therefore no sign that it's stable. In the other limit, if its carbon can also become graphite with no barrier, which may be too easy, the precursor alone first goes on depositing at 400 °C in rev-vdW-DF2. Only bare C atoms and chains become graphite, so any other fragments can jam the face, and delay that by over 100 K. Near or below the simulated amounts of Cu*, Me-amd*, C* and N*, DFT's layers rebuild the face or react, so their saturation is unsure, and a real face may go on reacting.", "rev-vdW-DF2": 398.0, "r²SCAN+rVV10": 373.0, "optB88-vdW": 398.0, "RPBE": 448.0}, {"member": "[Cu(iPr-amd)]2", "note": "With shared crowding, 498 K. Any metal from the precursor by itself grows at this compound face's rates, though it would soon cover the face, so such growth may be false. As the precursor lands, a ligand already lets go of much of its hold on the metal, so its binding includes that, and its first barriers aren't those of the whole molecule. Whether a search finds such a form is partly chance, and can make similar precursors' binding differ by over 2 eV. The precursor's carbon has no sink in the model's main runs, so any that stays shuts the face, and limits the growth by assumption. A lack of deposition by the precursor alone, or a window's upper end, is therefore no sign that it's stable. In the other limit, if its carbon can also become graphite with no barrier, which may be too easy, the precursor alone first goes on depositing at 400 °C in rev-vdW-DF2. Only bare C atoms and chains become graphite, so any other fragments can jam the face, and delay that by over 100 K. Near or below the simulated amounts of Cu*, iPr-amd*, C* and N*, DFT's layers rebuild the face or react, so their saturation is unsure, and a real face may go on reacting.", "rev-vdW-DF2": 398.0, "r²SCAN+rVV10": 423.0, "optB88-vdW": 398.0, "RPBE": 448.0}], "agreement": {"margin": 25.0, "all methods but RPBE": {"on_each_member's_sign": {"agree": 9, "disagree": 0}, "on_each_pair's_order": {"agree": 21, "disagree": 0, "too_close_to_tell": 15}}, "all methods": {"on_each_member's_sign": {"agree": 9, "disagree": 0}, "on_each_pair's_order": {"agree": 20, "disagree": 0, "too_close_to_tell": 16}}, "r²SCAN+rVV10 against rev-vdW-DF2": {"on_each_member's_sign": {"agree": 9, "disagree": 0}, "on_each_pair's_order": {"agree": 21, "disagree": 0, "too_close_to_tell": 15}, "mean_difference": 0.0, "mean_absolute_difference_as_percent_of_the_mean_size": 1.5, "mean_absolute_difference_in_changes_between_members_as_percent_of_their_mean_size": 19.5}, "optB88-vdW against rev-vdW-DF2": {"on_each_member's_sign": {"agree": 9, "disagree": 0}, "on_each_pair's_order": {"agree": 22, "disagree": 0, "too_close_to_tell": 14}, "mean_difference": 0.0, "mean_absolute_difference_as_percent_of_the_mean_size": 1.5, "mean_absolute_difference_in_changes_between_members_as_percent_of_their_mean_size": 19.5}, "RPBE against rev-vdW-DF2": {"on_each_member's_sign": {"agree": 8, "disagree": 0}, "on_each_pair's_order": {"agree": 15, "disagree": 0, "too_close_to_tell": 13}, "mean_difference": 25.0, "mean_absolute_difference_as_percent_of_the_mean_size": 7.0, "mean_absolute_difference_in_changes_between_members_as_percent_of_their_mean_size": 54.2}}}, {"quantity": "the lowest temperature at which the precursor by itself goes on depositing if its carbon can also become graphite with no barrier, in K", "methods_and_checks": ["Our own mean-field simulations of thermal ALD on one face of the film, every 25 °C from 50 to 650 °C, with rate constants from plane-wave DFT: rev-vdW-DF2's structures and vibrations, and each functional's single points. Doses are 10 Pa of the precursor for 2 s and 100 Pa of each co-reactant for 10 s. optB88-vdW is close kin to rev-vdW-DF2, and RPBE has no dispersion, which can give a molecule a false barrier to landing. The model has only the film's own surface and buries free carbon only where a quantity says so, so it can miss the decomposition that ends a real window. It assumes that by-products never return, so that an uphill cycle can run, that a dose of Si or B limits itself, and that just one layer of a compound film can react in a cycle, and mixes freely. It also assumes that H and a co-reactant's own species don't crowd the precursor's, though in DFT's layers they do. Many windows rest on that, so a note gives rev-vdW-DF2's value with shared crowding where it differs. Each cycle has its own list of steps, whose choice can change a carbon-bearing precursor's growth hundreds of times, and decide whether there is any. A full layer can jam, since a step's products need their whole size in it, which can give a false lack of growth. Growth can be very sensitive to those sizes: making one residue 7% smaller cut one cycle's a hundredfold, and giving fragments that differ only in H their own sizes, in place of one, moved some onsets by over 200 K, in several functionals alike. Growth counts as the film's where it's near its composition, the precursor doesn't go on depositing with its residues, and no one foreign solid stays favoured, with over one atom a nm² of its foreign elements on the face, through all the doses (in unlimited growth, the precursor's) of the last cycle, or of most of the last ones where they swing. One usually is after some dose, so a real film may be impure. Growth doesn't count as self-limited where a longer dose of the precursor, or of a co-reactant with Al or Zn, was found to raise the deposit steeply, to several layers. All four functionals put every checked deposition from a halide, a carbonyl or RuO4 too far uphill, by about half of its enthalpy's mean size, so a lack of growth, or etching, may be false even where they agree. This model missed our pass mark against published processes (70% of each outcome right, and temperatures within 50 K, better than guessing their median and 75% in order). So did an earlier version, whose cases guided its changes. It ran at its own doses, on flat faces, and is fitted to no case, but wasn't built blind to any. Growth counted, self-limited or not, at any temperature that the paper tried, unless one foreign solid stayed favoured. The figures are rev-vdW-DF2's. Its new cases are too few for a pass. Of 6 processes that grew the metal, it grew it in 3, but all of those are just old cases with one more dose. In 6 that grew an oxide or a nitride, it grew no metal, but nothing else either. For 7 precursors, its temperatures of decomposition were a mean 219 K from the published ones (42% of the absolute temperature; +162 K with its sign), or 120 K (23%; +40 K) if their carbon can become graphite, against 85 K for guessing their median. Many of the published ones are only upper bounds, and one is disputed. On the old cases, which are no test of the changes, it grew the metal in 19 of the 24 that did (RPBE in 4, and rev-vdW-DF2 in 2 if every adsorbate crowds every other), and wrongly in 3 of the 11 that didn't. It was off by 78 K (16%; +58 K) in 18 lowest reported temperatures of growth, against 47 K for guessing, and by 267 K (50%; +255 K) in 8 of decomposition, or 126 K (24%; +37 K) with graphite, against 86 K. Temperatures outside 50 to 650 °C count as those ends, and without graphite 9 of the 15 precursors didn't decompose below 650 °C. Most of the processes that grew the metal burn the ligands of Ru, Rh or Ir, and none confirms the model's growth from a chloride, or of a silicide or an aluminide. The model also missed our pass mark on published processes for Co, Cu, Ni, Pt, W and four nitrides, with no silicide or aluminide among them. They were listed beforehand, but the model was then changed after runs on closely related cycles, and a few weren't calculated. In rev-vdW-DF2 it grew the metal in 13 of 15 that did (7 if every adsorbate crowds every other, and 4 in RPBE), though two of those were only a Cu precursor's own decomposition. The count stayed at 13 until more of nitrogen's steps were added, which made it 14, but that came after these results had been seen, so the gain is no test. It grew the metal in just 2 of 12 more that had been set aside as poorer tests. It grew a conducting nitride in 2 of 10 that did, and only from 450 °C. Of 28 that gave an oxide, another nitride or nothing, it wrongly grew the conductor in 11 (4 with that crowding), and nothing in 14. With O₂ or O₃ as the only co-reactant, all 12 processes of Co, Cu, Ni and W really gave oxides, but it gave the metal in 7. It was off by a mean 122 K (23% of the absolute temperature; +89 K with its sign) in 11 lowest reported temperatures of growth, most of all on the nitrides, against 79 K for guessing their median. In 11 temperatures of decomposition, many only bounds and none on Cu or Ni, it was off by 264 K (51%; +264 K), or 135 K (26%; +84 K) with graphite, against 66 K. Those figures count as 650 °C the 2 that didn't grow below that, and the 7 that didn't decompose (1 with graphite)."], "members": [{"member": "Cu(P(CH3)3)(acac)", "note": "No temperature can be given in rev-vdW-DF2, r²SCAN+rVV10, optB88-vdW and RPBE. Any metal from the precursor by itself grows at this compound face's rates, though it would soon cover the face, so such growth may be false. As the precursor lands, a ligand already lets go of much of its hold on the metal, so its binding includes that, and its first barriers aren't those of the whole molecule. Whether a search finds such a form is partly chance, and can make similar precursors' binding differ by over 2 eV. The precursor's carbon has no sink in the model's main runs, so any that stays shuts the face, and limits the growth by assumption. A lack of deposition by the precursor alone, or a window's upper end, is therefore no sign that it's stable. In the other limit, if its carbon can also become graphite with no barrier, which may be too easy, the precursor alone still stops up to 650 °C in rev-vdW-DF2. Other residues, or fragments that don't reach bare C, can still shut the face, so that is no sign of stability either. Near or below the simulated amounts of O*, DFT's layers rebuild the face or react, so their saturation is unsure, and a real face may go on reacting."}, {"member": "Cu(P(CH3)3)Cp", "note": "With shared crowding, 648 K. As the precursor lands, a ligand already lets go of much of its hold on the metal, so its binding includes that, and its first barriers aren't those of the whole molecule. Whether a search finds such a form is partly chance, and can make similar precursors' binding differ by over 2 eV. The precursor's carbon has no sink in the model's main runs, so any that stays shuts the face, and limits the growth by assumption. A lack of deposition by the precursor alone, or a window's upper end, is therefore no sign that it's stable. In the other limit, if its carbon can also become graphite with no barrier, which may be too easy, the precursor alone first goes on depositing at 350 °C in rev-vdW-DF2. Only bare C atoms and chains become graphite, so any other fragments can jam the face, and delay that by over 100 K. Near or below the simulated amounts of Cu*, DFT's layers rebuild the face or react, so their saturation is unsure, and a real face may go on reacting.", "rev-vdW-DF2": 623.0, "r²SCAN+rVV10": 673.0, "optB88-vdW": 598.0, "RPBE": 648.0}, {"member": "Cu(acac)2", "note": "No temperature can be given in rev-vdW-DF2, r²SCAN+rVV10, optB88-vdW and RPBE. Any metal from the precursor by itself grows at this compound face's rates, though it would soon cover the face, so such growth may be false. As the precursor lands, a ligand already lets go of much of its hold on the metal, so its binding includes that, and its first barriers aren't those of the whole molecule. Whether a search finds such a form is partly chance, and can make similar precursors' binding differ by over 2 eV. The precursor's carbon has no sink in the model's main runs, so any that stays shuts the face, and limits the growth by assumption. A lack of deposition by the precursor alone, or a window's upper end, is therefore no sign that it's stable. In the other limit, if its carbon can also become graphite with no barrier, which may be too easy, the precursor alone still stops up to 650 °C in rev-vdW-DF2. Other residues, or fragments that don't reach bare C, can still shut the face, so that is no sign of stability either. Near or below the simulated amounts of O*, DFT's layers rebuild the face or react, so their saturation is unsure, and a real face may go on reacting."}, {"member": "Cu(dmap)2", "note": "No temperature can be given in rev-vdW-DF2, r²SCAN+rVV10, optB88-vdW and RPBE. As the precursor lands, a ligand already lets go of much of its hold on the metal, so its binding includes that, and its first barriers aren't those of the whole molecule. Whether a search finds such a form is partly chance, and can make similar precursors' binding differ by over 2 eV. The precursor's carbon has no sink in the model's main runs, so any that stays shuts the face, and limits the growth by assumption. A lack of deposition by the precursor alone, or a window's upper end, is therefore no sign that it's stable. In the other limit, if its carbon can also become graphite with no barrier, which may be too easy, the precursor alone still stops up to 650 °C in rev-vdW-DF2. Other residues, or fragments that don't reach bare C, can still shut the face, so that is no sign of stability either. Near or below the simulated amounts of Cu* and O*, DFT's layers rebuild the face or react, so their saturation is unsure, and a real face may go on reacting."}, {"member": "Cu(hfac)(cod)", "note": "No temperature can be given in rev-vdW-DF2, r²SCAN+rVV10, optB88-vdW and RPBE. As the precursor lands, a ligand already lets go of much of its hold on the metal, so its binding includes that, and its first barriers aren't those of the whole molecule. Whether a search finds such a form is partly chance, and can make similar precursors' binding differ by over 2 eV. The precursor's carbon has no sink in the model's main runs, so any that stays shuts the face, and limits the growth by assumption. A lack of deposition by the precursor alone, or a window's upper end, is therefore no sign that it's stable. In the other limit, if its carbon can also become graphite with no barrier, which may be too easy, the precursor alone still stops up to 650 °C in rev-vdW-DF2. Other residues, or fragments that don't reach bare C, can still shut the face, so that is no sign of stability either. Near or below the simulated amounts of F* and O*, DFT's layers rebuild the face or react, so their saturation is unsure, and a real face may go on reacting."}, {"member": "Cu(hfac)(vtms)", "note": "No temperature can be given in rev-vdW-DF2, r²SCAN+rVV10, optB88-vdW and RPBE. As the precursor lands, a ligand already lets go of much of its hold on the metal, so its binding includes that, and its first barriers aren't those of the whole molecule. Whether a search finds such a form is partly chance, and can make similar precursors' binding differ by over 2 eV. The precursor's carbon has no sink in the model's main runs, so any that stays shuts the face, and limits the growth by assumption. A lack of deposition by the precursor alone, or a window's upper end, is therefore no sign that it's stable. In the other limit, if its carbon can also become graphite with no barrier, which may be too easy, the precursor alone still stops up to 650 °C in rev-vdW-DF2. Other residues, or fragments that don't reach bare C, can still shut the face, so that is no sign of stability either. Near or below the simulated amounts of F* and O*, DFT's layers rebuild the face or react, so their saturation is unsure, and a real face may go on reacting."}, {"member": "Cu(hfac)2", "note": "No temperature can be given in rev-vdW-DF2, r²SCAN+rVV10, optB88-vdW and RPBE. As the precursor lands, a ligand already lets go of much of its hold on the metal, so its binding includes that, and its first barriers aren't those of the whole molecule. Whether a search finds such a form is partly chance, and can make similar precursors' binding differ by over 2 eV. The precursor's carbon has no sink in the model's main runs, so any that stays shuts the face, and limits the growth by assumption. A lack of deposition by the precursor alone, or a window's upper end, is therefore no sign that it's stable. In the other limit, if its carbon can also become graphite with no barrier, which may be too easy, the precursor alone still stops up to 650 °C in rev-vdW-DF2. Other residues, or fragments that don't reach bare C, can still shut the face, so that is no sign of stability either. Near or below the simulated amounts of F* and O*, DFT's layers rebuild the face or react, so their saturation is unsure, and a real face may go on reacting."}, {"member": "[Cu(Me-amd)]2", "note": "With shared crowding, 523 K. Any metal from the precursor by itself grows at this compound face's rates, though it would soon cover the face, so such growth may be false. As the precursor lands, a ligand already lets go of much of its hold on the metal, so its binding includes that, and its first barriers aren't those of the whole molecule. Whether a search finds such a form is partly chance, and can make similar precursors' binding differ by over 2 eV. The precursor's carbon has no sink in the model's main runs, so any that stays shuts the face, and limits the growth by assumption. A lack of deposition by the precursor alone, or a window's upper end, is therefore no sign that it's stable. In the other limit, if its carbon can also become graphite with no barrier, which may be too easy, the precursor alone first goes on depositing at 400 °C in rev-vdW-DF2. Only bare C atoms and chains become graphite, so any other fragments can jam the face, and delay that by over 100 K. Near or below the simulated amounts of Cu*, Me-amd*, C* and N*, DFT's layers rebuild the face or react, so their saturation is unsure, and a real face may go on reacting.", "rev-vdW-DF2": 673.0, "r²SCAN+rVV10": 723.0, "optB88-vdW": 423.0, "RPBE": 523.0}, {"member": "[Cu(iPr-amd)]2", "note": "With shared crowding, 698 K. Any metal from the precursor by itself grows at this compound face's rates, though it would soon cover the face, so such growth may be false. As the precursor lands, a ligand already lets go of much of its hold on the metal, so its binding includes that, and its first barriers aren't those of the whole molecule. Whether a search finds such a form is partly chance, and can make similar precursors' binding differ by over 2 eV. The precursor's carbon has no sink in the model's main runs, so any that stays shuts the face, and limits the growth by assumption. A lack of deposition by the precursor alone, or a window's upper end, is therefore no sign that it's stable. In the other limit, if its carbon can also become graphite with no barrier, which may be too easy, the precursor alone first goes on depositing at 400 °C in rev-vdW-DF2. Only bare C atoms and chains become graphite, so any other fragments can jam the face, and delay that by over 100 K. Near or below the simulated amounts of Cu*, iPr-amd*, C* and N*, DFT's layers rebuild the face or react, so their saturation is unsure, and a real face may go on reacting.", "rev-vdW-DF2": 673.0, "r²SCAN+rVV10": 498.0, "optB88-vdW": 723.0, "RPBE": 523.0}], "agreement": {"margin": 25.0, "all methods but RPBE": {"on_each_member's_sign": {"agree": 3, "disagree": 0}, "on_each_pair's_order": {"agree": 0, "disagree": 3}}, "all methods": {"on_each_member's_sign": {"agree": 3, "disagree": 0}, "on_each_pair's_order": {"agree": 0, "disagree": 3}}, "r²SCAN+rVV10 against rev-vdW-DF2": {"on_each_member's_sign": {"agree": 3, "disagree": 0}, "on_each_pair's_order": {"agree": 1, "disagree": 1, "too_close_to_tell": 1}, "mean_difference": -25.0, "mean_absolute_difference_as_percent_of_the_mean_size": 14.0, "mean_absolute_difference_in_changes_between_members_as_percent_of_their_mean_size": 450.0}, "optB88-vdW against rev-vdW-DF2": {"on_each_member's_sign": {"agree": 3, "disagree": 0}, "on_each_pair's_order": {"agree": 1, "disagree": 1, "too_close_to_tell": 1}, "mean_difference": -75.0, "mean_absolute_difference_as_percent_of_the_mean_size": 16.5, "mean_absolute_difference_in_changes_between_members_as_percent_of_their_mean_size": 600.0}, "RPBE against rev-vdW-DF2": {"on_each_member's_sign": {"agree": 3, "disagree": 0}, "on_each_pair's_order": {"agree": 0, "disagree": 2, "too_close_to_tell": 1}, "mean_difference": -91.7, "mean_absolute_difference_as_percent_of_the_mean_size": 16.5, "mean_absolute_difference_in_changes_between_members_as_percent_of_their_mean_size": 350.0}}}, {"quantity": "the width of the film's window of self-limited growth up to 400 °C, in K (25 for each temperature in it)", "methods_and_checks": ["Our own mean-field simulations of thermal ALD on one face of the film, every 25 °C from 50 to 650 °C, with rate constants from plane-wave DFT: rev-vdW-DF2's structures and vibrations, and each functional's single points. Doses are 10 Pa of the precursor for 2 s and 100 Pa of each co-reactant for 10 s. optB88-vdW is close kin to rev-vdW-DF2, and RPBE has no dispersion, which can give a molecule a false barrier to landing. The model has only the film's own surface and buries free carbon only where a quantity says so, so it can miss the decomposition that ends a real window. It assumes that by-products never return, so that an uphill cycle can run, that a dose of Si or B limits itself, and that just one layer of a compound film can react in a cycle, and mixes freely. It also assumes that H and a co-reactant's own species don't crowd the precursor's, though in DFT's layers they do. Many windows rest on that, so a note gives rev-vdW-DF2's value with shared crowding where it differs. Each cycle has its own list of steps, whose choice can change a carbon-bearing precursor's growth hundreds of times, and decide whether there is any. A full layer can jam, since a step's products need their whole size in it, which can give a false lack of growth. Growth can be very sensitive to those sizes: making one residue 7% smaller cut one cycle's a hundredfold, and giving fragments that differ only in H their own sizes, in place of one, moved some onsets by over 200 K, in several functionals alike. Growth counts as the film's where it's near its composition, the precursor doesn't go on depositing with its residues, and no one foreign solid stays favoured, with over one atom a nm² of its foreign elements on the face, through all the doses (in unlimited growth, the precursor's) of the last cycle, or of most of the last ones where they swing. One usually is after some dose, so a real film may be impure. Growth doesn't count as self-limited where a longer dose of the precursor, or of a co-reactant with Al or Zn, was found to raise the deposit steeply, to several layers. All four functionals put every checked deposition from a halide, a carbonyl or RuO4 too far uphill, by about half of its enthalpy's mean size, so a lack of growth, or etching, may be false even where they agree. This model missed our pass mark against published processes (70% of each outcome right, and temperatures within 50 K, better than guessing their median and 75% in order). So did an earlier version, whose cases guided its changes. It ran at its own doses, on flat faces, and is fitted to no case, but wasn't built blind to any. Growth counted, self-limited or not, at any temperature that the paper tried, unless one foreign solid stayed favoured. The figures are rev-vdW-DF2's. Its new cases are too few for a pass. Of 6 processes that grew the metal, it grew it in 3, but all of those are just old cases with one more dose. In 6 that grew an oxide or a nitride, it grew no metal, but nothing else either. For 7 precursors, its temperatures of decomposition were a mean 219 K from the published ones (42% of the absolute temperature; +162 K with its sign), or 120 K (23%; +40 K) if their carbon can become graphite, against 85 K for guessing their median. Many of the published ones are only upper bounds, and one is disputed. On the old cases, which are no test of the changes, it grew the metal in 19 of the 24 that did (RPBE in 4, and rev-vdW-DF2 in 2 if every adsorbate crowds every other), and wrongly in 3 of the 11 that didn't. It was off by 78 K (16%; +58 K) in 18 lowest reported temperatures of growth, against 47 K for guessing, and by 267 K (50%; +255 K) in 8 of decomposition, or 126 K (24%; +37 K) with graphite, against 86 K. Temperatures outside 50 to 650 °C count as those ends, and without graphite 9 of the 15 precursors didn't decompose below 650 °C. Most of the processes that grew the metal burn the ligands of Ru, Rh or Ir, and none confirms the model's growth from a chloride, or of a silicide or an aluminide. The model also missed our pass mark on published processes for Co, Cu, Ni, Pt, W and four nitrides, with no silicide or aluminide among them. They were listed beforehand, but the model was then changed after runs on closely related cycles, and a few weren't calculated. In rev-vdW-DF2 it grew the metal in 13 of 15 that did (7 if every adsorbate crowds every other, and 4 in RPBE), though two of those were only a Cu precursor's own decomposition. The count stayed at 13 until more of nitrogen's steps were added, which made it 14, but that came after these results had been seen, so the gain is no test. It grew the metal in just 2 of 12 more that had been set aside as poorer tests. It grew a conducting nitride in 2 of 10 that did, and only from 450 °C. Of 28 that gave an oxide, another nitride or nothing, it wrongly grew the conductor in 11 (4 with that crowding), and nothing in 14. With O₂ or O₃ as the only co-reactant, all 12 processes of Co, Cu, Ni and W really gave oxides, but it gave the metal in 7. It was off by a mean 122 K (23% of the absolute temperature; +89 K with its sign) in 11 lowest reported temperatures of growth, most of all on the nitrides, against 79 K for guessing their median. In 11 temperatures of decomposition, many only bounds and none on Cu or Ni, it was off by 264 K (51%; +264 K), or 135 K (26%; +84 K) with graphite, against 66 K. Those figures count as 650 °C the 2 that didn't grow below that, and the 7 that didn't decompose (1 with graphite)."], "members": [{"member": "Cu(P(CH3)3)(acac)", "note": "Any metal from the precursor by itself grows at this compound face's rates, though it would soon cover the face, so such growth may be false. As the precursor lands, a ligand already lets go of much of its hold on the metal, so its binding includes that, and its first barriers aren't those of the whole molecule. Whether a search finds such a form is partly chance, and can make similar precursors' binding differ by over 2 eV. The precursor's carbon has no sink in the model's main runs, so any that stays shuts the face, and limits the growth by assumption. A lack of deposition by the precursor alone, or a window's upper end, is therefore no sign that it's stable. In the other limit, if its carbon can also become graphite with no barrier, which may be too easy, the precursor alone still stops up to 650 °C in rev-vdW-DF2. Other residues, or fragments that don't reach bare C, can still shut the face, so that is no sign of stability either. At 50 to 75 °C in optB88-vdW the cycles don't settle, but swing, and their mean is given. Such swings need the model's uniform layer, and may not be real. Near or below the simulated amounts of O*, DFT's layers rebuild the face or react, so their saturation is unsure, and a real face may go on reacting.", "rev-vdW-DF2": 0.0, "r²SCAN+rVV10": 0.0, "optB88-vdW": 0.0, "RPBE": 0.0}, {"member": "Cu(P(CH3)3)Cp", "note": "As the precursor lands, a ligand already lets go of much of its hold on the metal, so its binding includes that, and its first barriers aren't those of the whole molecule. Whether a search finds such a form is partly chance, and can make similar precursors' binding differ by over 2 eV. The precursor's carbon has no sink in the model's main runs, so any that stays shuts the face, and limits the growth by assumption. A lack of deposition by the precursor alone, or a window's upper end, is therefore no sign that it's stable. In the other limit, if its carbon can also become graphite with no barrier, which may be too easy, the precursor alone first goes on depositing at 350 °C in rev-vdW-DF2. Only bare C atoms and chains become graphite, so any other fragments can jam the face, and delay that by over 100 K. In rev-vdW-DF2 at 50 °C more of the metal goes into CuAl than into CuAl2. It counts as the film because the whole deposit is within 9 at.% of its composition. Growth counts as self-limited at 75 °C in optB88-vdW, though it's unlimited at a lower temperature. Only thresholds tell the two apart, so it may still rise in step with the dose. In rev-vdW-DF2 at 50 to 400 °C a dose converts or removes nearly all of the main solid in the one layer within reach, so with a deeper reach it might go on. Near or below the simulated amounts of Cu*, DFT's layers rebuild the face or react, so their saturation is unsure, and a real face may go on reacting.", "rev-vdW-DF2": 0.0, "r²SCAN+rVV10": 0.0, "optB88-vdW": 0.0, "RPBE": 0.0}, {"member": "Cu(acac)2", "note": "Any metal from the precursor by itself grows at this compound face's rates, though it would soon cover the face, so such growth may be false. As the precursor lands, a ligand already lets go of much of its hold on the metal, so its binding includes that, and its first barriers aren't those of the whole molecule. Whether a search finds such a form is partly chance, and can make similar precursors' binding differ by over 2 eV. The precursor's carbon has no sink in the model's main runs, so any that stays shuts the face, and limits the growth by assumption. A lack of deposition by the precursor alone, or a window's upper end, is therefore no sign that it's stable. In the other limit, if its carbon can also become graphite with no barrier, which may be too easy, the precursor alone still stops up to 650 °C in rev-vdW-DF2. Other residues, or fragments that don't reach bare C, can still shut the face, so that is no sign of stability either. At 225 °C in rev-vdW-DF2; 225 °C in optB88-vdW; 175 to 200 °C in RPBE the cycles don't settle, but swing, and their mean is given. Such swings need the model's uniform layer, and may not be real. Near or below the simulated amounts of O*, DFT's layers rebuild the face or react, so their saturation is unsure, and a real face may go on reacting.", "rev-vdW-DF2": 0.0, "r²SCAN+rVV10": 0.0, "optB88-vdW": 0.0, "RPBE": 0.0}, {"member": "Cu(dmap)2", "note": "As the precursor lands, a ligand already lets go of much of its hold on the metal, so its binding includes that, and its first barriers aren't those of the whole molecule. Whether a search finds such a form is partly chance, and can make similar precursors' binding differ by over 2 eV. The precursor's carbon has no sink in the model's main runs, so any that stays shuts the face, and limits the growth by assumption. A lack of deposition by the precursor alone, or a window's upper end, is therefore no sign that it's stable. In the other limit, if its carbon can also become graphite with no barrier, which may be too easy, the precursor alone still stops up to 650 °C in rev-vdW-DF2. Other residues, or fragments that don't reach bare C, can still shut the face, so that is no sign of stability either. At 50 and 125 °C in rev-vdW-DF2; 150 °C in optB88-vdW; 50 °C in RPBE the cycles don't settle, but swing, and their mean is given. Such swings need the model's uniform layer, and may not be real. Near or below the simulated amounts of Cu* and O*, DFT's layers rebuild the face or react, so their saturation is unsure, and a real face may go on reacting.", "rev-vdW-DF2": 0.0, "r²SCAN+rVV10": 0.0, "optB88-vdW": 0.0, "RPBE": 0.0}, {"member": "Cu(hfac)(cod)", "note": "As the precursor lands, a ligand already lets go of much of its hold on the metal, so its binding includes that, and its first barriers aren't those of the whole molecule. Whether a search finds such a form is partly chance, and can make similar precursors' binding differ by over 2 eV. The precursor's carbon has no sink in the model's main runs, so any that stays shuts the face, and limits the growth by assumption. A lack of deposition by the precursor alone, or a window's upper end, is therefore no sign that it's stable. In the other limit, if its carbon can also become graphite with no barrier, which may be too easy, the precursor alone still stops up to 650 °C in rev-vdW-DF2. Other residues, or fragments that don't reach bare C, can still shut the face, so that is no sign of stability either. Near or below the simulated amounts of F* and O*, DFT's layers rebuild the face or react, so their saturation is unsure, and a real face may go on reacting.", "rev-vdW-DF2": 0.0, "r²SCAN+rVV10": 0.0, "optB88-vdW": 0.0, "RPBE": 0.0}, {"member": "Cu(hfac)(vtms)", "note": "As the precursor lands, a ligand already lets go of much of its hold on the metal, so its binding includes that, and its first barriers aren't those of the whole molecule. Whether a search finds such a form is partly chance, and can make similar precursors' binding differ by over 2 eV. The precursor's carbon has no sink in the model's main runs, so any that stays shuts the face, and limits the growth by assumption. A lack of deposition by the precursor alone, or a window's upper end, is therefore no sign that it's stable. In the other limit, if its carbon can also become graphite with no barrier, which may be too easy, the precursor alone still stops up to 650 °C in rev-vdW-DF2. Other residues, or fragments that don't reach bare C, can still shut the face, so that is no sign of stability either. Near or below the simulated amounts of F* and O*, DFT's layers rebuild the face or react, so their saturation is unsure, and a real face may go on reacting.", "rev-vdW-DF2": 0.0, "r²SCAN+rVV10": 0.0, "optB88-vdW": 0.0, "RPBE": 0.0}, {"member": "Cu(hfac)2", "note": "As the precursor lands, a ligand already lets go of much of its hold on the metal, so its binding includes that, and its first barriers aren't those of the whole molecule. Whether a search finds such a form is partly chance, and can make similar precursors' binding differ by over 2 eV. The precursor's carbon has no sink in the model's main runs, so any that stays shuts the face, and limits the growth by assumption. A lack of deposition by the precursor alone, or a window's upper end, is therefore no sign that it's stable. In the other limit, if its carbon can also become graphite with no barrier, which may be too easy, the precursor alone still stops up to 650 °C in rev-vdW-DF2. Other residues, or fragments that don't reach bare C, can still shut the face, so that is no sign of stability either. Near or below the simulated amounts of F* and O*, DFT's layers rebuild the face or react, so their saturation is unsure, and a real face may go on reacting.", "rev-vdW-DF2": 0.0, "r²SCAN+rVV10": 0.0, "optB88-vdW": 0.0, "RPBE": 0.0}, {"member": "[Cu(Me-amd)]2", "note": "Any metal from the precursor by itself grows at this compound face's rates, though it would soon cover the face, so such growth may be false. As the precursor lands, a ligand already lets go of much of its hold on the metal, so its binding includes that, and its first barriers aren't those of the whole molecule. Whether a search finds such a form is partly chance, and can make similar precursors' binding differ by over 2 eV. The precursor's carbon has no sink in the model's main runs, so any that stays shuts the face, and limits the growth by assumption. A lack of deposition by the precursor alone, or a window's upper end, is therefore no sign that it's stable. In the other limit, if its carbon can also become graphite with no barrier, which may be too easy, the precursor alone first goes on depositing at 400 °C in rev-vdW-DF2. Only bare C atoms and chains become graphite, so any other fragments can jam the face, and delay that by over 100 K. In rev-vdW-DF2 at 50 to 125 and 250 to 400 °C a dose converts or removes nearly all of the main solid in the one layer within reach, so with a deeper reach it might go on. Near or below the simulated amounts of Cu*, Me-amd*, C* and N*, DFT's layers rebuild the face or react, so their saturation is unsure, and a real face may go on reacting.", "rev-vdW-DF2": 0.0, "r²SCAN+rVV10": 0.0, "optB88-vdW": 0.0, "RPBE": 0.0}, {"member": "[Cu(iPr-amd)]2", "note": "Any metal from the precursor by itself grows at this compound face's rates, though it would soon cover the face, so such growth may be false. As the precursor lands, a ligand already lets go of much of its hold on the metal, so its binding includes that, and its first barriers aren't those of the whole molecule. Whether a search finds such a form is partly chance, and can make similar precursors' binding differ by over 2 eV. The precursor's carbon has no sink in the model's main runs, so any that stays shuts the face, and limits the growth by assumption. A lack of deposition by the precursor alone, or a window's upper end, is therefore no sign that it's stable. In the other limit, if its carbon can also become graphite with no barrier, which may be too easy, the precursor alone first goes on depositing at 400 °C in rev-vdW-DF2. Only bare C atoms and chains become graphite, so any other fragments can jam the face, and delay that by over 100 K. In rev-vdW-DF2 at 50 to 400 °C a dose converts or removes nearly all of the main solid in the one layer within reach, so with a deeper reach it might go on. Near or below the simulated amounts of Cu*, iPr-amd*, C* and N*, DFT's layers rebuild the face or react, so their saturation is unsure, and a real face may go on reacting.", "rev-vdW-DF2": 0.0, "r²SCAN+rVV10": 0.0, "optB88-vdW": 0.0, "RPBE": 0.0}, {"member": "[CuCl]3", "note": "For this halide the functionals may err downhill. rev-vdW-DF2's enthalpy of 1/4 [CuCl]4(g) → Cu(s) + 1/2 Cl2(g) at 25 °C is 0.72 eV, 28% under ωB97M-V's 1.00 (which uses the metal's measured sublimation), and optB88-vdW's is near it. So their growth, above all by the precursor alone, may be false or begin too cold. Any metal from the precursor by itself grows at this compound face's rates, though it would soon cover the face, so such growth may be false. AlCl3 leaves as fast as its vapour pressure in the model allows at 50 °C in rev-vdW-DF2; 50 to 100 °C in r²SCAN+rVV10; 50 °C in optB88-vdW. That rate is an upper bound, and the pressure can be several powers of ten off, so any etching, onset or end of growth there is unsure. In rev-vdW-DF2 CuCl's dose is over 10,000 times its vapour pressure at 50 °C, so it would probably just condense there. The model doesn't let it, so any growth there may be false. In rev-vdW-DF2 at 50 to 400 °C a dose converts or removes nearly all of the main solid in the one layer within reach, so with a deeper reach it might go on. Near or below the simulated amounts of Cu* and Cl*, DFT's layers rebuild the face or react, so their saturation is unsure, and a real face may go on reacting.", "rev-vdW-DF2": 0.0, "r²SCAN+rVV10": 0.0, "optB88-vdW": 0.0, "RPBE": 0.0}, {"member": "[CuI]3", "note": "For this halide the functionals may err downhill. rev-vdW-DF2's enthalpy of 1/4 [CuI]4(g) → Cu(s) + 1/2 I2(g) at 25 °C is 0.16 eV, 62% under ωB97M-V's 0.42 (which uses the metal's measured sublimation), and optB88-vdW's is near it. So their growth, above all by the precursor alone, may be false or begin too cold. Any metal from the precursor by itself grows at this compound face's rates, though it would soon cover the face, so such growth may be false. AlI3 leaves as fast as its vapour pressure in the model allows at 50 °C in r²SCAN+rVV10; 75 °C in optB88-vdW. That rate is an upper bound, and the pressure can be several powers of ten off, so any etching, onset or end of growth there is unsure. In rev-vdW-DF2 CuI's dose is over 10,000 times its vapour pressure at 50 to 175 °C, so it would probably just condense there. The model doesn't let it, so any growth there may be false. In rev-vdW-DF2 at 50 to 175 °C a dose converts or removes nearly all of the main solid in the one layer within reach, so with a deeper reach it might go on. Near or below the simulated amounts of Cu* and I*, DFT's layers rebuild the face or react, so their saturation is unsure, and a real face may go on reacting.", "rev-vdW-DF2": 0.0, "r²SCAN+rVV10": 0.0, "optB88-vdW": 0.0, "RPBE": 0.0}], "agreement": {"margin": 25.0, "all methods but RPBE": {"on_each_member's_sign": {"agree": 0, "disagree": 0, "too_close_to_tell": 11}, "on_each_pair's_order": {"agree": 0, "disagree": 0, "too_close_to_tell": 55}}, "all methods": {"on_each_member's_sign": {"agree": 0, "disagree": 0, "too_close_to_tell": 11}, "on_each_pair's_order": {"agree": 0, "disagree": 0, "too_close_to_tell": 55}}, "r²SCAN+rVV10 against rev-vdW-DF2": {"on_each_member's_sign": {"agree": 0, "disagree": 0, "too_close_to_tell": 11}, "on_each_pair's_order": {"agree": 0, "disagree": 0, "too_close_to_tell": 55}, "mean_difference": 0.0, "mean_absolute_difference_as_percent_of_the_mean_size": null, "mean_absolute_difference_in_changes_between_members_as_percent_of_their_mean_size": null}, "optB88-vdW against rev-vdW-DF2": {"on_each_member's_sign": {"agree": 0, "disagree": 0, "too_close_to_tell": 11}, "on_each_pair's_order": {"agree": 0, "disagree": 0, "too_close_to_tell": 55}, "mean_difference": 0.0, "mean_absolute_difference_as_percent_of_the_mean_size": null, "mean_absolute_difference_in_changes_between_members_as_percent_of_their_mean_size": null}, "RPBE against rev-vdW-DF2": {"on_each_member's_sign": {"agree": 0, "disagree": 0, "too_close_to_tell": 11}, "on_each_pair's_order": {"agree": 0, "disagree": 0, "too_close_to_tell": 55}, "mean_difference": 0.0, "mean_absolute_difference_as_percent_of_the_mean_size": null, "mean_absolute_difference_in_changes_between_members_as_percent_of_their_mean_size": null}}}]}